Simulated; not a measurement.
{"series": "Ordered monolayers: R = 1H,1H,2H,2H-perfluorodecyl; bare α-Al₂O₃(0001); 2.56 molecules per nm²", "what_changes": "the head", "about": "These values are gathered from the members' own records, and the series may have further members that aren't given here. A pair of members is compared in the methods that have both. The methods disagree on it if two put it in opposite orders, each by more than any stated margin, and it's otherwise too close to tell if one is within that margin. Signs are counted likewise. A percentage is null where the mean size is within the margin. Agreement between methods doesn't show that they're right.", "quantities": [{"quantity": "the energy of the equation, per molecule, in eV", "methods_and_checks": ["Plane-wave PAW DFT in VASP 6.6.1, at 0 K with no vibrations. rev-vdW-DF2 relaxed the structures, and r²SCAN+rVV10, optB88-vdW and BEEF-vdW are single points on those. These calculations missed our marks against measured monolayers, as their changes of work function are off by 69 to 87%, mostly too negative, and their energies are unchecked. A second, harder search of 55 random layers found a packing over 0.1 eV lower for 3 of them, by up to 0.3 eV (16%). It moved their changes of work function, which depend strongly on the packing, by about 0.14 eV (12%) on average, and by up to 1.6 eV."], "members": [{"member": "R–COOH → RCOO* + H*", "rev-vdW-DF2": -2.89, "r²SCAN+rVV10": -3.19, "optB88-vdW": -3.58, "BEEF-vdW": -2.86}, {"member": "R–NH₂ → RNH₂*", "rev-vdW-DF2": -2.41, "r²SCAN+rVV10": -2.78, "optB88-vdW": -3.0, "BEEF-vdW": -2.15}, {"member": "R–OH → RO* + H*", "rev-vdW-DF2": -2.51, "r²SCAN+rVV10": -2.89, "optB88-vdW": -3.15, "BEEF-vdW": -2.33}, {"member": "R–PO(OH)₂ → RPO₃H* + H*", "note": "Protons moved as it relaxed. In each cell the molecules have given 2 to the face, where by the equation they give 1. The values are of the relaxed structure. One of the face's Al has moved by 2.0 Å under the layer, and the values include that change of the face.", "rev-vdW-DF2": -4.84, "r²SCAN+rVV10": -5.33, "optB88-vdW": -5.44, "BEEF-vdW": -4.65}, {"member": "R–SH → RS* + H*", "rev-vdW-DF2": -2.34, "r²SCAN+rVV10": -2.78, "optB88-vdW": -2.98, "BEEF-vdW": -2.03}, {"member": "R–SO₃H → RSO₃* + H*", "rev-vdW-DF2": -3.39, "r²SCAN+rVV10": -3.75, "optB88-vdW": -4.1, "BEEF-vdW": -3.33}], "agreement": {"margin": 0.1, "all methods": {"on_each_member's_sign": {"agree": 6, "disagree": 0}, "on_each_pair's_order": {"agree": 13, "disagree": 0, "too_close_to_tell": 2}}, "r²SCAN+rVV10 against rev-vdW-DF2": {"on_each_member's_sign": {"agree": 6, "disagree": 0}, "on_each_pair's_order": {"agree": 13, "disagree": 0, "too_close_to_tell": 2}, "mean_difference": -0.39, "mean_absolute_difference_as_percent_of_the_mean_size": 12.7, "mean_absolute_difference_in_changes_between_members_as_percent_of_their_mean_size": 7.6}, "optB88-vdW against rev-vdW-DF2": {"on_each_member's_sign": {"agree": 6, "disagree": 0}, "on_each_pair's_order": {"agree": 13, "disagree": 0, "too_close_to_tell": 2}, "mean_difference": -0.645, "mean_absolute_difference_as_percent_of_the_mean_size": 21.1, "mean_absolute_difference_in_changes_between_members_as_percent_of_their_mean_size": 5.5}, "BEEF-vdW against rev-vdW-DF2": {"on_each_member's_sign": {"agree": 6, "disagree": 0}, "on_each_pair's_order": {"agree": 13, "disagree": 0, "too_close_to_tell": 2}, "mean_difference": 0.172, "mean_absolute_difference_as_percent_of_the_mean_size": 5.6, "mean_absolute_difference_in_changes_between_members_as_percent_of_their_mean_size": 12.7}}}, {"quantity": "the change of work function, in eV", "methods_and_checks": ["Plane-wave PAW DFT in VASP 6.6.1, at 0 K with no vibrations. rev-vdW-DF2 relaxed the structures, and r²SCAN+rVV10, optB88-vdW and BEEF-vdW are single points on those. These calculations missed our marks against measured monolayers, as their changes of work function are off by 69 to 87%, mostly too negative, and their energies are unchecked. A second, harder search of 55 random layers found a packing over 0.1 eV lower for 3 of them, by up to 0.3 eV (16%). It moved their changes of work function, which depend strongly on the packing, by about 0.14 eV (12%) on average, and by up to 1.6 eV."], "members": [{"member": "R–COOH → RCOO* + H*", "rev-vdW-DF2": 0.37, "r²SCAN+rVV10": 0.4, "optB88-vdW": 0.38, "BEEF-vdW": 0.41}, {"member": "R–NH₂ → RNH₂*", "rev-vdW-DF2": -2.03, "r²SCAN+rVV10": -2.03, "optB88-vdW": -2.05, "BEEF-vdW": -2.03}, {"member": "R–OH → RO* + H*", "rev-vdW-DF2": -0.22, "r²SCAN+rVV10": -0.18, "optB88-vdW": -0.22, "BEEF-vdW": -0.18}, {"member": "R–PO(OH)₂ → RPO₃H* + H*", "note": "Protons moved as it relaxed. In each cell the molecules have given 2 to the face, where by the equation they give 1. The values are of the relaxed structure. One of the face's Al has moved by 2.0 Å under the layer, and the values include that change of the face.", "rev-vdW-DF2": 1.39, "r²SCAN+rVV10": 1.48, "optB88-vdW": 1.4, "BEEF-vdW": 1.49}, {"member": "R–SH → RS* + H*", "rev-vdW-DF2": 0.09, "r²SCAN+rVV10": 0.14, "optB88-vdW": 0.09, "BEEF-vdW": 0.13}, {"member": "R–SO₃H → RSO₃* + H*", "rev-vdW-DF2": 0.24, "r²SCAN+rVV10": 0.28, "optB88-vdW": 0.24, "BEEF-vdW": 0.28}], "agreement": {"margin": 0.3, "all methods": {"on_each_member's_sign": {"agree": 3, "disagree": 0, "too_close_to_tell": 3}, "on_each_pair's_order": {"agree": 12, "disagree": 0, "too_close_to_tell": 3}}, "r²SCAN+rVV10 against rev-vdW-DF2": {"on_each_member's_sign": {"agree": 3, "disagree": 0, "too_close_to_tell": 3}, "on_each_pair's_order": {"agree": 12, "disagree": 0, "too_close_to_tell": 3}, "mean_difference": 0.0417, "mean_absolute_difference_as_percent_of_the_mean_size": 5.8, "mean_absolute_difference_in_changes_between_members_as_percent_of_their_mean_size": 2.7}, "optB88-vdW against rev-vdW-DF2": {"on_each_member's_sign": {"agree": 3, "disagree": 0, "too_close_to_tell": 3}, "on_each_pair's_order": {"agree": 12, "disagree": 0, "too_close_to_tell": 3}, "mean_difference": 0.0, "mean_absolute_difference_as_percent_of_the_mean_size": 0.9, "mean_absolute_difference_in_changes_between_members_as_percent_of_their_mean_size": 0.9}, "BEEF-vdW against rev-vdW-DF2": {"on_each_member's_sign": {"agree": 3, "disagree": 0, "too_close_to_tell": 3}, "on_each_pair's_order": {"agree": 12, "disagree": 0, "too_close_to_tell": 3}, "mean_difference": 0.0433, "mean_absolute_difference_as_percent_of_the_mean_size": 6.0, "mean_absolute_difference_in_changes_between_members_as_percent_of_their_mean_size": 2.6}}}]}